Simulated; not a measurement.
{"material": "Im-3m W(110) on P-43m Cu₃NbSe₄(100)", "family": "metals on semiconductors and insulators", "design": {"substrate": "Cu3NbSe4", "film": "W", "fit": 1}, "method": "One abrupt interface between two stoichiometric slabs in vacuum, at 0 K, with the film strained to the substrate. Indices are on the axes of each space group's standard setting. Each crystal was relaxed beforehand in r²SCAN+rVV10 in VASP. The learned potential PET-MAD ranked its faces and endings, and with D3 chose the arrangement, and but for magnetic metals and some other magnets set the film's thinning and inner displacements and each slab's far face, which DFT holds as they are. r²SCAN+rVV10 in our DFT code (PAW, 480 eV, dipole correction) relaxed up to 6 Å on each side of the interface, and the same atoms of each slab alone, for up to three pairs of endings. The values are those of the pair with the highest work of separation less the cost of its two cuts, which is the potential's less what the bare slabs gain in DFT. Band edges are those of the unstrained bulk crystals in HSE06, plus any spin–orbit shift from r²SCAN in VASP, lined up by the atoms' potentials in each slab's middle, and followed to the interface along any field there.", "check_against_measurements": {"summary": "The barriers were compared with published measurements on 249 pairs, whatever face was measured and with a pair's two barriers related by its measured gap, and were 0.45 eV off for electrons and 0.53 for holes (root mean square), with the largest misses on wide gaps. Their differences between two substrates under one metal beat predicting none, though for electrons only narrowly without the gaps of over 5 eV, but those between two metals on one substrate didn't: they were 0.44 eV off against 0.38, though 70% of those measured at 0.2 eV or more had the right sign. The works were compared with those of 62 pairs, mostly from liquid drops on ceramics or glass and then raised by 28% (the median by which the solid metals' calculated surface energies exceed their liquids' measured surface tensions), and were 0.76 J/m² too high on average, most of all on nitrides, SiC and diamond, and their differences were worse than predicting none (1.04 against 0.54 J/m²). The dipole is unchecked. Where two metals' barriers were calculated to differ by 0.65 eV or more, the measured difference was typically a third of that, so a ranking of metals is the calculation's, and may not hold in real contacts. The 25 electron barriers that were calculated at 0.6 eV or less, with 1.5 eV or more for holes, were 0.5 eV too low on average. About a fifth of the library was added after this comparison: most of its magnets, ordered alloys and semimetals, every crystal of over 24 atoms, and those with Pr, Nd or a noble gas. Eleven electron barriers with those metals, seven of them Cr's, were then 0.77 eV off, or 0.43 without Cr on BN, which was 2.2 eV too low. Three more were stopped unfinished.", "properties": {"electron barrier": {"bar": "missed, with an error in a change of substrate of 0.63 eV, against a bar of 0.40 and 1.31 for predicting no change", "least_change_taken_as_resolved": "0.65 eV"}, "hole barrier": {"bar": "missed, with an error in a change of substrate of 0.80 eV, against a bar of 0.40 and 1.71 for predicting no change", "least_change_taken_as_resolved": "0.8 eV"}}, "failed": {"a barrier's change between two metals on one substrate": "an error of 0.44 eV, against a bar of 0.40 and 0.38 for predicting no change", "work of separation": "an error in a change of 1.04 J/m², against a bar of 0.45 and 0.54 for predicting no change"}}, "warnings": ["Nothing tests how far the two crystals would react in time, or whether this interface could be grown. Other faces, endings or oxygen contents can give very different values."], "caution": "Some of these results are doubtful; see the notes after them.", "substrate": {"formula": "Cu3NbSe4", "space_group": "P-43m", "lattice_lengths_A": [5.622, 5.622, 5.622], "face": "(100)", "cells_in_the_ending": 2, "outer_planes_before_relaxing": "Cu, Se₄ at 1.4 Å, Cu₄Nb₂ at 2.8 Å", "on_the_relaxed_bare_face": "each element's outermost atom lies at a depth of 0.0 Å for Se, 1.4 Å for Cu and 1.4 Å for Nb", "hse06_gap_eV": 2.15, "r2scan_rvv10_gap_without_spin_orbit_coupling_eV": 1.51, "spin_orbit_coupling_included": true, "bare_ionisation_energy_eV": 6.2, "bare_electron_affinity_eV": 4.06}, "film": {"formula": "W", "space_group": "Im-3m", "lattice_lengths_A": [3.159, 3.159, 3.159], "face": "(110)", "cells_in_the_ending": 1, "outer_planes_before_relaxing": "W, W at 2.2 Å", "note": "The lattice lengths are the unstrained crystal's, and the bare levels the strained film's.", "bare_work_function_eV": 4.99}, "fit": "9 cells of W(110) on 2 of Cu₃NbSe₄(100), with [1-12] along [011], in 63.2 Å² and 118 atoms; the film is strained by +2.8% and −3.1% in the plane and +0.3% along its normal", "values": {"electron_barrier_eV": 1.1, "hole_barrier_eV": 1.05, "work_of_separation_J_per_m2": 2.01, "shortest_distance_across_A": 2.55, "interface_dipole_eV": -0.17}, "standard_errors": {}, "definitions": {"electron_barrier_eV": "The substrate's conduction edge less the Fermi level.", "hole_barrier_eV": "The Fermi level less the substrate's valence edge.", "work_of_separation_J_per_m2": "The energy to part the interface into two relaxed slabs, with the film still strained.", "shortest_distance_across_A": "The shortest distance between an atom of the substrate and one of the film.", "interface_dipole_eV": "How far joining raises the film's levels against the substrate's, from where a common vacuum level puts them."}, "search": ["the learned potential PET-MAD, with D3's dispersion, relaxed 32 placings, and has a work of separation of 2.19 J/m² for this one", "Cu₃NbSe₄(100) is made neutral by a partly filled outer plane, and ends, before relaxing and in 2 cells of its face, in Cu, Se₄ at 1.4 Å, Cu₄Nb₂ at 2.8 Å"], "other_endings": [], "bonding": "shortest distance across 2.55 Å (W–Cu, the film's atom first); contacts within 1.17 times their covalent radii and 0.7 Å of both atoms' shortest: W–Cu 14.2 per nm² at 2.55–3.08 Å, W–Se 20.6 per nm² at 2.57–3.07 Å, W–Nb 9.5 per nm² at 2.87–3.38 Å", "structure": {"cell_A": [[5.622, 5.622, 0.0], [-5.622, 5.622, 0.0], [0.0, 0.0, 48.0]], "symbols": "Cu Se Se Se Se Cu Cu Nb Cu Cu Nb Se Se Se Se Cu Cu Se Se Se Se Cu Cu Nb Cu Cu Nb Se Se Se Se Cu Cu Se Se Se Se Cu Cu Nb Cu Cu Nb Se Se Se Se Cu Cu Se Se Se Se Cu Cu Nb Cu Cu Nb Se Se Se Se Cu W W W W W W W W W W W W W W W W W W W W W W W W W W W W W W W W W W W W W W W W W W W W W W W W W W W W W W", "substrate_atoms": 64, "positions_from_the_learned_potential_A": [[2.8, 2.81, 7.34], [-1.38, 9.87, 8.47], [1.37, 1.38, 8.48], [-1.38, 4.24, 8.45], [1.38, 7.0, 8.45], [0.01, 8.38, 9.88], [2.76, 5.63, 9.88], [2.81, 2.81, 9.92], [-0.01, 2.86, 9.88], [-2.77, 5.61, 9.87], [2.81, 8.43, 9.79], [1.39, 4.22, 11.31], [-1.4, 7.01, 11.31], [1.41, 9.83, 11.25], [4.21, 7.03, 11.25], [2.81, 2.81, 12.67], [2.81, 8.43, 12.67], [-1.4, 9.85, 14.06], [1.4, 1.4, 14.06], [-1.4, 4.23, 14.06], [1.4, 7.02, 14.06], [0.0, 8.43, 15.48], [2.81, 5.62, 15.48], [2.81, 2.81, 15.48], [0.0, 2.81, 15.48], [-2.81, 5.62, 15.48], [2.81, 8.43, 15.48], [1.4, 4.23, 16.89], [-1.4, 7.02, 16.89], [-4.23, 4.23, 16.89], [-1.4, 1.4, 16.89], [2.81, 2.81, 18.29], [2.81, 8.43, 18.29], [-1.4, 9.85, 19.69], [1.4, 1.4, 19.69], [-1.4, 4.23, 19.69], [1.4, 7.02, 19.69], [0.0, 8.43, 21.1], [2.81, 5.62, 21.1], [2.81, 2.81, 21.1], [0.0, 2.81, 21.1], [-2.81, 5.62, 21.1], [2.81, 8.43, 21.1], [1.4, 4.23, 22.52], [-1.4, 7.02, 22.52], [-4.23, 4.23, 22.52], [-1.4, 1.4, 22.52], [2.84, 2.87, 23.95], [2.74, 8.43, 23.91], [-1.06, 9.61, 25.09], [-4.0, 7.07, 25.4], [-1.13, 3.41, 25.37], [1.25, 6.96, 24.95], [0.07, 8.13, 26.61], [2.71, 5.28, 25.47], [-2.49, 8.6, 27.04], [0.9, 1.61, 27.63], [-2.82, 5.02, 25.53], [2.74, 7.85, 26.93], [1.32, 4.8, 27.52], [-1.33, 6.37, 27.39], [-4.23, 4.3, 27.51], [4.32, 5.97, 27.64], [-0.76, 3.56, 27.67], [4.26, 6.01, 40.66], [-1.05, 1.95, 38.51], [4.26, 6.01, 36.28], [-1.05, 1.95, 34.04], [4.25, 6.0, 31.82], [-1.02, 1.96, 29.65], [1.77, 4.76, 40.66], [2.08, 6.32, 38.51], [1.76, 4.76, 36.28], [2.08, 6.32, 34.03], [1.77, 4.78, 31.8], [2.12, 6.35, 29.48], [0.52, 9.76, 40.66], [-4.79, 5.7, 38.51], [0.52, 9.76, 36.28], [-4.8, 5.69, 34.04], [0.51, 9.73, 31.78], [-4.81, 5.62, 29.66], [-1.98, 8.51, 40.66], [3.95, 4.45, 38.51], [-1.98, 8.51, 36.28], [3.95, 4.45, 34.04], [-1.99, 8.49, 31.81], [3.94, 4.4, 29.62], [1.14, 1.64, 40.66], [1.45, 3.2, 38.51], [1.14, 1.64, 36.28], [1.45, 3.2, 34.04], [1.13, 1.63, 31.83], [1.45, 3.23, 29.59], [2.39, 7.88, 40.66], [-2.92, 3.82, 38.51], [2.39, 7.89, 36.28], [-2.92, 3.82, 34.03], [2.39, 7.89, 31.78], [-2.86, 3.8, 29.6], [-0.11, 6.63, 40.66], [0.2, 8.2, 38.51], [-0.11, 6.64, 36.28], [0.21, 8.2, 34.03], [-0.1, 6.66, 31.77], [0.2, 8.2, 29.39], [-2.61, 5.38, 40.66], [-2.3, 6.95, 38.51], [-2.61, 5.39, 36.28], [-2.29, 6.95, 34.04], [-2.61, 5.38, 31.81], [-2.38, 6.97, 29.62], [-0.73, 3.51, 40.66], [-0.42, 5.07, 38.51], [-0.73, 3.51, 36.28], [-0.42, 5.08, 34.04], [-0.72, 3.54, 31.82], [-0.41, 5.19, 29.62]], "relaxed_positions_A": [[2.8, 2.81, 7.34], [-1.38, 9.87, 8.47], [1.37, 1.38, 8.48], [-1.38, 4.24, 8.45], [1.38, 7.0, 8.45], [0.01, 8.38, 9.88], [2.76, 5.63, 9.88], [2.81, 2.81, 9.92], [-0.01, 2.86, 9.88], [-2.77, 5.61, 9.87], [2.81, 8.43, 9.79], [1.39, 4.22, 11.31], [-1.4, 7.01, 11.31], [1.41, 9.83, 11.25], [4.21, 7.03, 11.25], [2.81, 2.81, 12.67], [2.81, 8.43, 12.67], [-1.4, 9.85, 14.06], [1.4, 1.4, 14.06], [-1.4, 4.23, 14.06], [1.4, 7.02, 14.06], [0.0, 8.43, 15.48], [2.81, 5.62, 15.48], [2.81, 2.81, 15.48], [0.0, 2.81, 15.48], [-2.81, 5.62, 15.48], [2.81, 8.43, 15.48], [1.4, 4.23, 16.89], [-1.4, 7.02, 16.89], [-4.23, 4.23, 16.89], [-1.4, 1.4, 16.89], [2.81, 2.81, 18.29], [2.81, 8.43, 18.29], [-1.4, 9.85, 19.69], [1.4, 1.4, 19.69], [-1.4, 4.23, 19.69], [1.4, 7.02, 19.69], [0.0, 8.43, 21.1], [2.81, 5.62, 21.1], [2.81, 2.81, 21.1], [0.0, 2.81, 21.1], [-2.81, 5.62, 21.1], [2.81, 8.43, 21.1], [1.4, 4.23, 22.52], [-1.4, 7.02, 22.52], [-4.23, 4.23, 22.52], [-1.4, 1.4, 22.52], [2.84, 2.84, 23.96], [2.78, 8.44, 23.9], [-1.09, 9.66, 25.12], [-4.02, 7.06, 25.42], [-1.13, 3.46, 25.39], [1.28, 6.97, 24.95], [0.08, 8.14, 26.58], [2.53, 5.13, 25.43], [-2.4, 8.68, 27.24], [0.93, 1.64, 27.66], [-2.77, 5.08, 25.6], [2.71, 7.9, 27.01], [1.31, 4.81, 27.57], [-1.33, 6.42, 27.42], [-4.25, 4.32, 27.56], [4.34, 6.04, 27.64], [-0.75, 3.58, 27.7], [4.24, 6.04, 40.7], [-1.07, 1.98, 38.55], [4.24, 6.04, 36.32], [-1.08, 1.99, 34.08], [4.24, 6.03, 31.86], [-1.03, 1.97, 29.68], [1.74, 4.79, 40.7], [2.05, 6.35, 38.55], [1.74, 4.79, 36.32], [2.05, 6.35, 34.08], [1.75, 4.81, 31.85], [2.07, 6.36, 29.53], [0.49, 9.79, 40.7], [-4.82, 5.73, 38.55], [0.49, 9.79, 36.32], [-4.82, 5.72, 34.08], [0.5, 9.76, 31.82], [-4.81, 5.68, 29.69], [-2.01, 8.54, 40.7], [3.93, 4.48, 38.55], [-2.01, 8.54, 36.32], [3.93, 4.48, 34.09], [-2.0, 8.53, 31.85], [3.93, 4.46, 29.64], [1.12, 1.67, 40.7], [1.43, 3.23, 38.55], [1.12, 1.67, 36.32], [1.44, 3.23, 34.08], [1.11, 1.66, 31.88], [1.41, 3.25, 29.67], [2.37, 7.91, 40.7], [-2.94, 3.85, 38.55], [2.37, 7.92, 36.32], [-2.95, 3.85, 34.08], [2.36, 7.92, 31.82], [-2.86, 3.83, 29.67], [-0.13, 6.66, 40.7], [0.18, 8.23, 38.55], [-0.13, 6.67, 36.32], [0.18, 8.22, 34.08], [-0.12, 6.69, 31.81], [0.17, 8.24, 29.39], [-2.63, 5.41, 40.7], [-2.32, 6.98, 38.55], [-2.63, 5.42, 36.32], [-2.31, 6.98, 34.09], [-2.63, 5.42, 31.86], [-2.38, 7.0, 29.68], [-0.76, 3.54, 40.7], [-0.45, 5.1, 38.55], [-0.76, 3.54, 36.32], [-0.44, 5.11, 34.08], [-0.74, 3.56, 31.87], [-0.45, 5.17, 29.67]], "largest_force_eV_per_A": 0.075}, "notes_on_the_results": {"known_limit": "Against measurements of liquid metals on crystals with a gap, this method's works of separation did worse than predicting no change. They are those of ideal, clean faces, and can be many times the measured ones, above all on diamond, SiC and nitrides. ", "warnings": ["Cu₃NbSe₄'s bare levels, and so the dipole, are those of its partly filled plane, and may be far from a real surface's. So may the line-up, where the crystals hardly bond.", "The joined cell has rearranged, moving an atom of Cu in Cu₃NbSe₄ by 2.9 Å, and another search could end elsewhere.", "Alone, the slab of Cu₃NbSe₄ has rearranged, moving an atom of Cu by 4.0 Å. Its bare levels are that slab's, and the work is measured against it."]}, "run_times": ["structure search with the learned potential PET-MAD and D3 (118 atoms): 167 s on 16 vCPUs (AMD EPYC).", "r²SCAN+rVV10 potentials and edges of a bulk crystal in our DFT code (8 atoms): 6 s on 16 vCPUs (AMD EPYC).", "HSE06 band edges of a bulk crystal in our DFT code (8 atoms): 23 s on 16 vCPUs (AMD EPYC).", "r²SCAN+rVV10 relaxation of a slab in our DFT code, 3 runs (54 to 118 atoms): 46 to 974 s each on 16 vCPUs (Intel Xeon).", "r²SCAN+rVV10 single point of a slab in our DFT code, 3 runs (54 to 118 atoms): 56 to 524 s each on 16 vCPUs (Intel Xeon)."]}